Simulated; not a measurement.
{"material": "amorphous Al₆₉Si₃₁ oxide", "family": "silicate, aluminate and oxynitride glasses", "design": {"Al": 69, "Mg": 0, "Sr": 0, "La": 0, "Y": 0, "Sc": 0, "Ta": 0, "Ti": 0, "nitrogen": 0}, "nominal_atomic_percent": {"Al": 25.99, "Si": 11.68, "O": 62.34}, "method": "One small cell of this glass, which a learned potential quenched from the melt. r²SCAN in the DFT code relaxed the atoms without spin, in a cell whose volume the potential had set, and HSE06 was run on the result. A gap lies between a cell's highest filled and lowest empty levels at Γ, so tail and defect states count. The formation energy is from the elements' crystals and O₂ and N₂ molecules, with no correction. The quench is many orders of magnitude faster than any real melt's, and the glass has no hydrogen or pores, so a deposited film may be denser or lighter. This composition may crystallise or unmix when it is really melted.", "check_against_measurements": "None of these values has been checked against measurements.", "atoms_in_the_cell": {"Al": 20, "O": 48, "Si": 9}, "shows_crystalline_order": false, "formation_energy_ev_per_atom": -3.057, "r2scan_gap_ev": 4.521, "hse06_gap_ev": 5.637, "relaxation": {"converged": true, "steps": 5, "energy_change_ev": -0.052, "largest_force_left_ev_per_angstrom": 0.021}, "structure_from_the_learned_potential": {"cubic_cell_side_angstrom": 9.868, "positions_angstrom": {"Al": [[2.501, 0.046, 6.85], [1.701, 0.82, 3.467], [6.912, 5.154, 4.115], [1.099, 3.321, 1.587], [2.62, 9.215, 1.401], [4.063, 6.143, 4.93], [1.224, 6.376, 0.436], [9.759, 0.431, 5.355], [9.121, 4.882, 6.373], [8.481, 3.829, 9.673], [9.368, 9.0, 1.616], [6.819, 7.497, 1.963], [8.06, 2.407, 7.142], [8.278, 8.849, 6.945], [5.18, 1.181, 5.681], [9.112, 7.288, 4.243], [9.028, 2.997, 3.856], [3.716, 6.861, 9.536], [5.291, 3.713, 6.337], [3.605, 3.284, 3.675]], "O": [[1.84, 8.319, 7.103], [9.665, 1.346, 3.858], [6.571, 8.861, 6.937], [8.342, 9.825, 0.544], [1.684, 0.458, 5.268], [3.1, 0.483, 0.233], [9.365, 5.511, 9.747], [2.129, 6.292, 8.753], [9.244, 3.208, 1.317], [6.381, 2.272, 6.418], [6.574, 3.984, 0.52], [3.257, 6.155, 6.431], [0.431, 4.183, 3.651], [2.208, 2.456, 2.907], [5.501, 4.403, 7.881], [8.82, 0.754, 6.819], [4.406, 5.395, 0.199], [2.659, 7.529, 0.949], [2.963, 5.017, 3.923], [7.851, 2.13, 8.993], [7.377, 3.549, 3.294], [7.252, 7.161, 0.311], [9.105, 8.636, 5.363], [0.035, 7.726, 0.495], [8.818, 3.258, 5.615], [4.166, 2.676, 5.29], [1.801, 2.854, 0.112], [4.572, 7.988, 8.596], [5.505, 0.287, 4.289], [5.489, 5.026, 5.163], [3.274, 9.697, 3.007], [8.748, 7.562, 7.993], [4.917, 3.363, 2.579], [5.997, 0.304, 9.109], [4.346, 0.129, 6.886], [6.66, 1.648, 1.491], [8.478, 4.097, 7.839], [8.273, 5.874, 5.038], [0.667, 5.844, 6.568], [4.309, 2.724, 9.411], [5.51, 8.628, 2.112], [4.381, 7.701, 4.337], [1.021, 9.67, 2.126], [8.397, 8.059, 2.78], [0.853, 6.81, 3.709], [1.574, 5.14, 1.692], [6.494, 6.071, 2.801], [2.33, 1.454, 7.845]], "Si": [[7.202, 0.974, 0.105], [1.922, 6.689, 7.136], [5.12, 4.142, 9.408], [5.396, 9.182, 7.968], [4.731, 9.008, 3.468], [2.871, 1.875, 9.316], [6.371, 3.138, 1.99], [8.661, 6.994, 9.477], [1.438, 5.382, 3.335]]}}, "structure_relaxed_by_dft": {"cubic_cell_side_angstrom": 9.868, "positions_angstrom": {"Al": [[2.507, 0.029, 6.854], [1.708, 0.819, 3.469], [6.903, 5.159, 4.103], [1.122, 3.322, 1.572], [2.632, 9.219, 1.393], [4.078, 6.159, 4.93], [1.217, 6.376, 0.43], [9.763, 0.44, 5.362], [9.129, 4.865, 6.352], [8.503, 3.817, 9.669], [9.37, 9.01, 1.627], [6.813, 7.503, 1.972], [8.054, 2.405, 7.158], [8.276, 8.851, 6.954], [5.189, 1.184, 5.703], [9.126, 7.289, 4.252], [9.024, 2.997, 3.832], [3.715, 6.847, 9.525], [5.275, 3.725, 6.358], [3.602, 3.291, 3.687]], "O": [[1.863, 8.294, 7.089], [9.669, 1.345, 3.855], [6.568, 8.859, 6.896], [8.328, 9.829, 0.565], [1.686, 0.448, 5.267], [3.116, 0.484, 0.228], [9.353, 5.518, 9.74], [2.125, 6.277, 8.746], [9.264, 3.212, 1.327], [6.366, 2.284, 6.456], [6.562, 3.991, 0.518], [3.263, 6.113, 6.431], [0.429, 4.184, 3.68], [2.213, 2.457, 2.906], [5.52, 4.455, 7.883], [8.823, 0.759, 6.826], [4.375, 5.372, 0.207], [2.669, 7.529, 0.941], [2.967, 5.025, 3.92], [7.847, 2.127, 9.01], [7.372, 3.561, 3.275], [7.252, 7.17, 0.324], [9.127, 8.634, 5.381], [0.043, 7.732, 0.507], [8.778, 3.246, 5.596], [4.159, 2.676, 5.306], [1.805, 2.852, 0.095], [4.585, 7.96, 8.578], [5.51, 0.301, 4.301], [5.486, 5.016, 5.158], [3.281, 9.711, 3.005], [8.753, 7.585, 8.015], [4.902, 3.367, 2.573], [6.024, 0.264, 9.1], [4.346, 0.128, 6.9], [6.629, 1.644, 1.491], [8.505, 4.074, 7.832], [8.273, 5.869, 5.019], [0.659, 5.848, 6.552], [4.313, 2.722, 9.34], [5.513, 8.642, 2.126], [4.37, 7.727, 4.356], [1.031, 9.686, 2.116], [8.4, 8.054, 2.792], [0.87, 6.818, 3.72], [1.553, 5.141, 1.7], [6.445, 6.083, 2.809], [2.311, 1.443, 7.838]], "Si": [[7.191, 0.97, 0.111], [1.924, 6.668, 7.13], [5.114, 4.14, 9.4], [5.401, 9.162, 7.954], [4.731, 9.028, 3.474], [2.875, 1.866, 9.301], [6.355, 3.147, 1.982], [8.66, 7.005, 9.495], [1.436, 5.383, 3.343]]}}, "run_times": ["a learned potential's quench at 7 K/ps in LAMMPS, 4 melts to a run, 4 runs (398 to 401 atoms): 4,048 to 4,113 s each on 4 vCPUs (AMD EPYC).", "a learned potential's quench of 6 small cells in LAMMPS (77 atoms): 215 s on 4 vCPUs (AMD EPYC).", "r²SCAN relaxation, 6 runs (77 atoms): 14 to 59 s each on 16 vCPUs (AMD EPYC, Intel Xeon).", "r²SCAN single point, 6 runs (77 atoms): 7 to 14 s each on 16 vCPUs (AMD EPYC, Intel Xeon).", "HSE06 single point, 6 runs (77 atoms): 19 to 94 s each on 16 vCPUs (AMD EPYC, Intel Xeon)."]}